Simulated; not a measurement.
{"material": "Cmc2₁ Si₂N₂O(010) on P6₃/mmc MoSe₂(0001)", "family": "junctions of semiconductors and insulators", "design": {"substrate": "MoSe2", "film": "Si2N2O", "fit": 1}, "method": "One abrupt interface between two stoichiometric slabs in vacuum, at 0 K, with the film strained to the substrate. Indices are on the axes of each space group's standard setting. Each crystal was relaxed beforehand in r²SCAN+rVV10 in VASP. The learned potential PET-MAD ranked its faces and endings, and with D3 chose the arrangement, and but for magnetic metals and some other magnets set the film's thinning and inner displacements and each slab's far face, which DFT holds as they are. r²SCAN+rVV10 in our DFT code (PAW, 480 eV, dipole correction) relaxed up to 6 Å on each side of the interface, and the same atoms of each slab alone, for up to three pairs of endings. The values are those of the pair with the highest work of separation less the cost of its two cuts, which is the potential's less what the bare slabs gain in DFT. Band edges are those of the unstrained bulk crystals in HSE06, plus any spin–orbit shift from r²SCAN in VASP, lined up by the atoms' potentials in each slab's middle, and followed to the interface along any field there.", "check_against_measurements": {"summary": "The valence offsets were compared with published measurements on 103 pairs, whatever face was measured, and the conduction offsets on 40, many of them derived from measured gaps. They were 0.91 and 0.93 eV off (root mean square). Half of the valence offsets were within 0.38 eV, but 19 missed by over 1 eV, and the worst by 3.9 eV. Sorted afterwards, those with a face that is said to be made neutral by a partly filled plane, or with a warning of a field, did no better than predicting no change, and those with a gap of over 6 eV were about 1.2 eV off. The work and the dipole are unchecked. About a fifth of the library was added after this comparison: most of its magnets, ordered alloys and semimetals, every crystal of over 24 atoms, and those with Pr, Nd or a noble gas.", "properties": {"valence offset": {"bar": "missed, with a mean error in a change of 0.92 eV, against a bar of 0.35 and 1.76 for predicting no change", "least_change_taken_as_resolved": "0.95 eV"}, "conduction offset": {"bar": "missed, with a mean error in a change of 0.70 eV, against a bar of 0.35 and 1.42 for predicting no change", "least_change_taken_as_resolved": "0.95 eV"}}}, "warnings": ["Nothing tests how far the two crystals would react in time, or whether this interface could be grown. Other faces, endings or oxygen contents can give very different values."], "substrate": {"formula": "MoSe2", "space_group": "P6_3/mmc", "lattice_lengths_A": [3.31, 3.31, 13.126], "face": "(0001)", "cells_in_the_ending": 1, "outer_planes_before_relaxing": "Se, Mo at 1.7 Å", "on_the_relaxed_bare_face": "each element's outermost atom lies at a depth of 0.0 Å for Se and 1.7 Å for Mo", "hse06_gap_eV": 1.4, "r2scan_rvv10_gap_without_spin_orbit_coupling_eV": 1.0, "spin_orbit_coupling_included": true, "bare_ionisation_energy_eV": 5.4, "bare_electron_affinity_eV": 4.0}, "film": {"formula": "Si2N2O", "space_group": "Cmc2_1", "lattice_lengths_A": [8.874, 5.489, 4.849], "face": "(010)", "cells_in_the_ending": 1, "outer_planes_before_relaxing": "Si₂N₂, O at 0.5 Å, O at 0.9 Å, Si₂N₂ at 1.3 Å", "on_the_relaxed_bare_face": "each element's outermost atom lies at a depth of 0.0 Å for O, 0.2 Å for N and 0.5 Å for Si", "note": "The lattice lengths are the unstrained crystal's, and the bare levels the strained film's.", "hse06_gap_eV": 6.65, "r2scan_rvv10_gap_without_spin_orbit_coupling_eV": 5.54, "spin_orbit_coupling_included": false, "bare_ionisation_energy_eV": 7.86, "bare_electron_affinity_eV": 1.21}, "fit": "2 cells of Si₂N₂O(010) on 9 of MoSe₂(0001), with [101] along [11-20], in 85.4 Å² and 248 atoms; the film is strained by +2.4% and −3.1% in the plane and +0.3% along its normal", "values": {"valence_offset_eV": -2.24, "conduction_offset_eV": 3.01, "work_of_separation_J_per_m2": 0.28, "shortest_distance_across_A": 3.12, "interface_dipole_eV": 0.22, "alignment": "straddling (type I), with the lower conduction edge in MoSe₂ and the higher valence edge in MoSe₂"}, "standard_errors": {}, "definitions": {"valence_offset_eV": "The film's valence edge less the substrate's.", "conduction_offset_eV": "The film's conduction edge less the substrate's.", "work_of_separation_J_per_m2": "The energy to part the interface into two relaxed slabs, with the film still strained.", "shortest_distance_across_A": "The shortest distance between an atom of the substrate and one of the film.", "interface_dipole_eV": "How far joining raises the film's levels against the substrate's, from where a common vacuum level puts them."}, "search": ["the learned potential PET-MAD, with D3's dispersion, relaxed 32 placings of 2 pairs of endings, and has a work of separation of 0.34 J/m² for this one", "MoSe₂ ends, before relaxing and in one cell of its face, in Se, Mo at 1.7 Å", "Si₂N₂O ends, before relaxing and in one cell of its face, in Si₂N₂, O at 0.5 Å, O at 0.9 Å, Si₂N₂ at 1.3 Å"], "other_endings": ["in the same DFT with Si₂N₂O ending in O, Si₂N₂ at 0.4 Å, Si₂N₂ at 1.9 Å, O at 2.3 Å, which ranks 0.26 J/m² behind: valence offset −1.74 eV, conduction offset +3.51 eV, dipole +0.30 eV and work of separation 0.26 J/m², with a bare ionisation energy of 7.44 eV for Si₂N₂O and O–Se nearest across (its joined cell's furthest atom, of Si, moved 0.36 Å)"], "bonding": "shortest distance across 3.12 Å (O–Se, the film's atom first); contacts within 1.17 times their covalent radii and 0.7 Å of both atoms' shortest: none", "structure": {"cell_A": [[9.93, 0.0, 0.0], [-4.965, 8.6, 0.0], [0.0, 0.0, 57.6]], "symbols": "Se Mo Se Se Mo Se Se Mo Se Se Mo Se Se Mo Se Se Mo Se Se Mo Se Se Mo Se Se Mo Se Se Mo Se Se Mo Se Se Mo Se Se Mo Se Se Mo Se Se Mo Se Se Mo Se Se Mo Se Se Mo Se Se Mo Se Se Mo Se Se Mo Se Se Mo Se Se Mo Se Se Mo Se Se Mo Se Se Mo Se Se Mo Se Se Mo Se Se Mo Se Se Mo Se Se Mo Se Se Mo Se Se Mo Se Se Mo Se Se Mo Se Se Mo Se N N Si Si O O Si Si N N N N Si Si O O Si Si N N N N Si Si O O Si Si N N N N Si Si O O Si Si N N N N Si Si O O Si Si N N N N Si Si O O Si Si N N N N Si Si O O Si Si N N N N Si Si O O Si Si N N N N Si Si O O Si Si N N N N Si Si O O Si Si N N N N Si Si O O Si Si N N N N Si Si O O Si Si N N N N Si Si O O Si Si N N N N Si Si O O Si Si N N", "substrate_atoms": 108, "positions_from_the_learned_potential_A": [[1.66, 0.96, 6.75], [0.0, 1.91, 8.41], [1.66, 0.95, 10.05], [0.0, 1.91, 13.34], [1.66, 0.96, 15.0], [0.0, 1.91, 16.66], [1.66, 0.96, 19.9], [0.0, 1.91, 21.56], [1.66, 0.96, 23.22], [0.07, 1.9, 26.47], [1.74, 0.95, 28.13], [0.07, 1.9, 29.75], [0.0, 3.82, 6.75], [-1.65, 4.78, 8.41], [0.0, 3.82, 10.05], [-1.66, 4.78, 13.34], [0.0, 3.82, 15.0], [-1.66, 4.78, 16.66], [0.0, 3.82, 19.9], [-1.66, 4.78, 21.56], [0.0, 3.82, 23.22], [-1.59, 4.76, 26.47], [0.07, 3.81, 28.11], [-1.58, 4.74, 29.77], [-1.65, 6.69, 6.75], [-3.31, 7.64, 8.41], [-1.65, 6.69, 10.05], [-3.31, 7.64, 13.34], [-1.66, 6.69, 15.0], [-3.31, 7.64, 16.66], [-1.66, 6.69, 19.9], [-3.31, 7.64, 21.56], [-1.66, 6.69, 23.22], [-3.22, 7.63, 26.47], [-1.57, 6.66, 28.13], [-3.22, 7.64, 29.76], [4.97, 0.96, 6.75], [3.31, 1.91, 8.41], [4.97, 0.95, 10.05], [3.31, 1.91, 13.34], [4.96, 0.96, 15.0], [3.31, 1.91, 16.66], [4.96, 0.96, 19.9], [3.31, 1.91, 21.56], [4.96, 0.96, 23.22], [3.39, 1.89, 26.48], [5.03, 0.93, 28.14], [3.38, 1.9, 29.8], [3.31, 3.82, 6.75], [1.66, 4.78, 8.41], [3.31, 3.82, 10.05], [1.66, 4.78, 13.34], [3.31, 3.82, 15.0], [1.66, 4.78, 16.66], [3.31, 3.82, 19.9], [1.66, 4.78, 21.56], [3.31, 3.82, 23.22], [1.73, 4.76, 26.47], [3.37, 3.8, 28.13], [1.72, 4.75, 29.79], [1.66, 6.69, 6.75], [0.0, 7.64, 8.41], [1.66, 6.69, 10.05], [0.0, 7.64, 13.34], [1.66, 6.69, 15.0], [0.0, 7.64, 16.66], [1.66, 6.69, 19.9], [0.0, 7.64, 21.56], [1.66, 6.69, 23.22], [0.07, 7.62, 26.48], [1.73, 6.66, 28.13], [0.08, 7.61, 29.79], [8.28, 0.96, 6.75], [6.62, 1.91, 8.41], [8.28, 0.95, 10.05], [6.62, 1.91, 13.34], [8.27, 0.96, 15.0], [6.62, 1.91, 16.66], [8.27, 0.96, 19.9], [6.62, 1.91, 21.56], [8.27, 0.96, 23.22], [6.68, 1.89, 26.47], [8.34, 0.93, 28.12], [6.69, 1.88, 29.79], [6.62, 3.82, 6.75], [4.97, 4.78, 8.41], [6.62, 3.82, 10.05], [4.96, 4.78, 13.34], [6.62, 3.82, 15.0], [4.96, 4.78, 16.66], [6.62, 3.82, 19.9], [4.96, 4.78, 21.56], [6.62, 3.82, 23.22], [5.04, 4.76, 26.47], [6.69, 3.8, 28.13], [5.03, 4.79, 29.75], [4.97, 6.69, 6.75], [3.31, 7.64, 8.41], [4.97, 6.69, 10.05], [3.31, 7.64, 13.34], [4.96, 6.69, 15.0], [3.31, 7.64, 16.66], [4.96, 6.69, 19.9], [3.31, 7.64, 21.56], [4.96, 6.69, 23.22], [3.38, 7.62, 26.46], [5.05, 6.68, 28.1], [3.4, 7.61, 29.76], [-2.07, 8.32, 50.61], [5.98, 1.5, 50.61], [2.46, 1.23, 50.33], [4.89, 2.63, 50.33], [0.88, 6.78, 50.85], [8.53, 2.11, 49.76], [-2.49, 7.2, 49.45], [7.16, 1.3, 49.45], [-1.23, 5.98, 49.24], [2.62, 8.21, 49.25], [6.58, 1.85, 47.87], [-2.66, 7.98, 47.87], [5.96, 3.45, 47.78], [1.22, 0.72, 47.77], [9.63, 0.23, 47.58], [4.71, 0.13, 47.02], [6.18, 0.71, 46.64], [-1.49, 7.76, 46.64], [2.36, 8.01, 46.49], [-0.93, 6.12, 46.49], [-2.15, 8.28, 45.13], [6.05, 1.55, 45.13], [2.25, 1.31, 45.0], [4.93, 2.85, 44.99], [0.98, 6.6, 44.61], [8.43, 2.3, 44.27], [-2.52, 7.15, 43.88], [7.22, 1.31, 43.88], [-1.39, 5.85, 43.74], [2.82, 8.28, 43.74], [6.54, 1.83, 42.38], [-2.64, 8.0, 42.38], [5.98, 3.46, 42.24], [1.21, 0.7, 42.24], [9.67, 0.15, 41.86], [4.71, 0.15, 41.51], [6.17, 0.7, 41.13], [-1.47, 7.76, 41.13], [2.33, 8.0, 40.99], [-0.91, 6.13, 40.99], [-2.15, 8.28, 39.63], [6.05, 1.55, 39.63], [2.25, 1.31, 39.49], [4.93, 2.85, 39.49], [0.98, 6.6, 39.11], [8.43, 2.3, 38.76], [-2.52, 7.15, 38.38], [7.22, 1.31, 38.38], [-1.39, 5.85, 38.24], [2.82, 8.28, 38.24], [6.52, 1.82, 36.87], [-2.62, 8.0, 36.88], [5.95, 3.46, 36.73], [1.22, 0.72, 36.73], [7.19, 4.43, 36.33], [4.65, 0.23, 35.8], [6.17, 0.71, 35.6], [-1.5, 7.76, 35.59], [2.29, 7.98, 35.51], [-0.88, 6.15, 35.49], [-2.34, 8.22, 34.12], [6.21, 1.68, 34.13], [2.2, 1.32, 33.92], [4.95, 2.89, 33.95], [1.07, 6.45, 33.58], [5.81, 6.78, 32.58], [-2.57, 6.97, 33.02], [7.4, 1.25, 33.02], [-1.47, 5.84, 32.75], [2.9, 8.34, 32.8], [0.41, 4.02, 50.61], [3.5, 5.8, 50.61], [-0.02, 5.53, 50.33], [2.41, 6.93, 50.33], [3.36, 2.48, 50.85], [6.05, 6.41, 49.76], [-0.01, 2.9, 49.45], [4.68, 5.6, 49.45], [1.25, 1.68, 49.24], [5.1, 3.91, 49.25], [4.09, 6.15, 47.87], [-0.18, 3.68, 47.87], [3.48, 7.75, 47.78], [-1.27, 5.02, 47.77], [7.14, 4.53, 47.58], [2.23, 4.43, 47.02], [3.7, 5.01, 46.64], [0.99, 3.46, 46.64], [4.84, 3.71, 46.49], [1.55, 1.82, 46.49], [0.34, 3.98, 45.13], [3.57, 5.85, 45.13], [-0.23, 5.61, 45.0], [2.45, 7.15, 44.99], [3.46, 2.3, 44.61], [5.95, 6.6, 44.27], [-0.04, 2.85, 43.88], [4.73, 5.61, 43.88], [1.09, 1.55, 43.74], [5.3, 3.98, 43.74], [4.06, 6.13, 42.38], [-0.15, 3.7, 42.38], [3.49, 7.76, 42.24], [-1.28, 5.0, 42.24], [7.19, 4.45, 41.86], [2.22, 4.45, 41.51], [3.69, 5.0, 41.13], [1.01, 3.46, 41.13], [4.81, 3.7, 40.99], [1.58, 1.83, 40.99], [0.34, 3.98, 39.63], [3.57, 5.85, 39.63], [-0.23, 5.61, 39.49], [2.45, 7.15, 39.49], [3.46, 2.3, 39.11], [5.95, 6.6, 38.76], [-0.04, 2.85, 38.38], [4.73, 5.61, 38.38], [1.09, 1.55, 38.24], [5.3, 3.98, 38.24], [4.03, 6.12, 36.89], [-0.14, 3.71, 36.87], [3.48, 7.76, 36.73], [-1.28, 5.02, 36.73], [9.68, 0.14, 36.35], [2.16, 4.53, 35.83], [3.68, 5.02, 35.61], [0.99, 3.46, 35.6], [4.76, 3.68, 35.51], [1.61, 1.86, 35.49], [0.16, 3.92, 34.12], [3.7, 5.97, 34.12], [-0.29, 5.62, 33.92], [2.46, 7.21, 33.93], [3.55, 2.14, 33.59], [8.32, 2.51, 32.55], [-0.07, 2.65, 33.03], [4.92, 5.52, 33.06], [1.02, 1.51, 32.76], [5.4, 4.01, 32.8]], "relaxed_positions_A": [[1.66, 0.96, 6.75], [0.0, 1.91, 8.41], [1.66, 0.95, 10.05], [0.0, 1.91, 13.34], [1.66, 0.96, 15.0], [0.0, 1.91, 16.66], [1.66, 0.96, 19.9], [0.0, 1.91, 21.56], [1.66, 0.96, 23.22], [0.04, 1.92, 26.44], [1.71, 0.98, 28.1], [0.04, 1.92, 29.73], [0.0, 3.82, 6.75], [-1.65, 4.78, 8.41], [0.0, 3.82, 10.05], [-1.66, 4.78, 13.34], [0.0, 3.82, 15.0], [-1.66, 4.78, 16.66], [0.0, 3.82, 19.9], [-1.66, 4.78, 21.56], [0.0, 3.82, 23.22], [-1.62, 4.78, 26.44], [0.04, 3.83, 28.09], [-1.61, 4.78, 29.75], [-1.65, 6.69, 6.75], [-3.31, 7.64, 8.41], [-1.65, 6.69, 10.05], [-3.31, 7.64, 13.34], [-1.66, 6.69, 15.0], [-3.31, 7.64, 16.66], [-1.66, 6.69, 19.9], [-3.31, 7.64, 21.56], [-1.66, 6.69, 23.22], [-3.25, 7.66, 26.44], [-1.6, 6.69, 28.1], [-3.24, 7.67, 29.75], [4.97, 0.96, 6.75], [3.31, 1.91, 8.41], [4.97, 0.95, 10.05], [3.31, 1.91, 13.34], [4.96, 0.96, 15.0], [3.31, 1.91, 16.66], [4.96, 0.96, 19.9], [3.31, 1.91, 21.56], [4.96, 0.96, 23.22], [3.36, 1.93, 26.45], [5.0, 0.96, 28.11], [3.35, 1.93, 29.77], [3.31, 3.82, 6.75], [1.66, 4.78, 8.41], [3.31, 3.82, 10.05], [1.66, 4.78, 13.34], [3.31, 3.82, 15.0], [1.66, 4.78, 16.66], [3.31, 3.82, 19.9], [1.66, 4.78, 21.56], [3.31, 3.82, 23.22], [1.7, 4.79, 26.44], [3.35, 3.83, 28.1], [1.69, 4.78, 29.77], [1.66, 6.69, 6.75], [0.0, 7.64, 8.41], [1.66, 6.69, 10.05], [0.0, 7.64, 13.34], [1.66, 6.69, 15.0], [0.0, 7.64, 16.66], [1.66, 6.69, 19.9], [0.0, 7.64, 21.56], [1.66, 6.69, 23.22], [0.05, 7.65, 26.45], [1.71, 6.7, 28.1], [0.05, 7.65, 29.77], [8.28, 0.96, 6.75], [6.62, 1.91, 8.41], [8.28, 0.95, 10.05], [6.62, 1.91, 13.34], [8.27, 0.96, 15.0], [6.62, 1.91, 16.66], [8.27, 0.96, 19.9], [6.62, 1.91, 21.56], [8.27, 0.96, 23.22], [6.66, 1.92, 26.46], [8.31, 0.95, 28.11], [6.65, 1.91, 29.78], [6.62, 3.82, 6.75], [4.97, 4.78, 8.41], [6.62, 3.82, 10.05], [4.96, 4.78, 13.34], [6.62, 3.82, 15.0], [4.96, 4.78, 16.66], [6.62, 3.82, 19.9], [4.96, 4.78, 21.56], [6.62, 3.82, 23.22], [5.01, 4.79, 26.44], [6.66, 3.83, 28.11], [5.0, 4.81, 29.74], [4.97, 6.69, 6.75], [3.31, 7.64, 8.41], [4.97, 6.69, 10.05], [3.31, 7.64, 13.34], [4.96, 6.69, 15.0], [3.31, 7.64, 16.66], [4.96, 6.69, 19.9], [3.31, 7.64, 21.56], [4.96, 6.69, 23.22], [3.35, 7.65, 26.44], [5.02, 6.71, 28.08], [3.37, 7.64, 29.75], [-2.1, 8.32, 50.63], [5.96, 1.5, 50.63], [2.43, 1.23, 50.35], [4.86, 2.63, 50.36], [0.85, 6.78, 50.87], [8.51, 2.12, 49.78], [-2.52, 7.2, 49.47], [7.14, 1.31, 49.47], [-1.26, 5.99, 49.27], [2.59, 8.21, 49.27], [6.55, 1.85, 47.9], [-2.69, 7.98, 47.9], [5.93, 3.46, 47.8], [1.19, 0.72, 47.8], [9.6, 0.23, 47.6], [4.69, 0.13, 47.04], [6.15, 0.72, 46.67], [-1.52, 7.76, 46.66], [2.33, 8.02, 46.52], [-0.96, 6.12, 46.52], [-2.18, 8.28, 45.16], [6.03, 1.55, 45.16], [2.22, 1.31, 45.02], [4.9, 2.86, 45.02], [0.95, 6.6, 44.64], [8.4, 2.3, 44.29], [-2.55, 7.16, 43.91], [7.19, 1.31, 43.91], [-1.42, 5.85, 43.77], [2.79, 8.28, 43.77], [6.51, 1.83, 42.41], [-2.66, 8.0, 42.41], [5.95, 3.46, 42.27], [1.18, 0.71, 42.27], [9.64, 0.15, 41.89], [4.68, 0.15, 41.54], [6.14, 0.71, 41.15], [-1.5, 7.76, 41.15], [2.3, 8.0, 41.02], [-0.94, 6.13, 41.02], [-2.18, 8.28, 39.65], [6.03, 1.55, 39.65], [2.22, 1.31, 39.51], [4.9, 2.86, 39.51], [0.95, 6.6, 39.13], [8.4, 2.3, 38.79], [-2.55, 7.16, 38.4], [7.19, 1.31, 38.4], [-1.42, 5.85, 38.26], [2.79, 8.28, 38.26], [6.49, 1.83, 36.9], [-2.64, 8.01, 36.9], [5.93, 3.47, 36.75], [1.18, 0.72, 36.75], [7.16, 4.45, 36.36], [4.63, 0.23, 35.83], [6.16, 0.72, 35.63], [-1.52, 7.76, 35.62], [2.27, 7.97, 35.51], [-0.9, 6.15, 35.51], [-2.36, 8.21, 34.15], [6.18, 1.67, 34.15], [2.18, 1.3, 33.95], [4.92, 2.88, 33.96], [1.05, 6.42, 33.61], [5.8, 6.76, 32.6], [-2.58, 6.96, 33.03], [7.35, 1.24, 33.01], [-1.49, 5.83, 32.77], [2.84, 8.33, 32.78], [0.38, 4.02, 50.63], [3.47, 5.8, 50.63], [-0.05, 5.53, 50.35], [2.38, 6.93, 50.36], [3.33, 2.48, 50.87], [6.02, 6.42, 49.78], [-0.04, 2.9, 49.47], [4.65, 5.6, 49.47], [1.22, 1.69, 49.27], [5.08, 3.91, 49.27], [4.07, 6.15, 47.9], [-0.21, 3.68, 47.9], [3.45, 7.76, 47.8], [-1.3, 5.02, 47.8], [7.11, 4.53, 47.6], [2.2, 4.43, 47.04], [3.67, 5.02, 46.67], [0.97, 3.46, 46.66], [4.81, 3.72, 46.52], [1.52, 1.82, 46.52], [0.31, 3.98, 45.16], [3.54, 5.85, 45.16], [-0.26, 5.61, 45.02], [2.42, 7.16, 45.02], [3.44, 2.3, 44.64], [5.92, 6.6, 44.29], [-0.06, 2.86, 43.91], [4.71, 5.61, 43.91], [1.06, 1.55, 43.77], [5.27, 3.98, 43.77], [4.03, 6.13, 42.41], [-0.18, 3.7, 42.41], [3.46, 7.76, 42.27], [-1.31, 5.01, 42.27], [7.16, 4.45, 41.89], [2.2, 4.45, 41.54], [3.66, 5.01, 41.15], [0.98, 3.46, 41.15], [4.78, 3.7, 41.02], [1.55, 1.83, 41.02], [0.31, 3.98, 39.65], [3.54, 5.85, 39.65], [-0.26, 5.61, 39.51], [2.42, 7.16, 39.51], [3.44, 2.3, 39.13], [5.92, 6.6, 38.79], [-0.06, 2.86, 38.4], [4.71, 5.61, 38.4], [1.06, 1.55, 38.26], [5.27, 3.98, 38.26], [4.01, 6.13, 36.9], [-0.17, 3.71, 36.9], [3.45, 7.77, 36.75], [-1.3, 5.02, 36.75], [9.65, 0.15, 36.36], [2.14, 4.54, 35.85], [3.66, 5.01, 35.63], [0.96, 3.46, 35.63], [4.74, 3.67, 35.52], [1.59, 1.86, 35.52], [0.13, 3.91, 34.15], [3.68, 5.96, 34.15], [-0.31, 5.61, 33.94], [2.44, 7.2, 33.94], [3.54, 2.12, 33.61], [8.3, 2.49, 32.57], [-0.09, 2.63, 33.06], [4.9, 5.51, 33.07], [1.01, 1.51, 32.78], [5.35, 4.0, 32.79]], "largest_force_eV_per_A": 0.199}, "run_times": ["structure search with the learned potential PET-MAD and D3 (248 atoms): 1,384 s on 16 vCPUs (AMD EPYC).", "r²SCAN+rVV10 potentials and edges of a bulk crystal in our DFT code, 2 runs (6 to 10 atoms): 5 to 12 s each on 16 vCPUs (AMD EPYC).", "HSE06 band edges of a bulk crystal in our DFT code, 2 runs (6 to 10 atoms): 7 to 9 s each on 16 vCPUs (AMD EPYC).", "r²SCAN+rVV10 relaxation of a slab in our DFT code, 5 runs (108 to 248 atoms): 69 to 1,539 s each on 16 vCPUs (AMD EPYC).", "r²SCAN+rVV10 single point of a slab in our DFT code, 2 runs (248 atoms): 455 to 509 s each on 60 vCPUs (AMD EPYC, Intel Xeon).", "r²SCAN+rVV10 single point of a slab in our DFT code, 3 runs (108 to 140 atoms): 71 to 262 s each on 16 vCPUs (AMD EPYC)."]}